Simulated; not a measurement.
{"property": "how strain changes a point defect's energies", "host": "wurtzite GaN", "formula": "GaN", "defect": "B on a site of Ga paired with an interstitial Li", "symbol": "B_Ga–Li_i", "method": "Plane-wave PAW DFT, in a supercell of 156 sites with one k-point away from Γ, Gaussian smearing of 0.01 eV and no symmetry, at 0 K and without vibrations, dispersion or spin–orbit coupling. Each charge starts from its own lowest site, structure and spin, which a search of many sites, rebonded shapes and random moves had found in r²SCAN and HSE06, without strain and with an older build. HSE06 relaxed the atoms to 0.005 eV/Å without strain, and to 0.01 at each strain of the series. DD-r²SCAN and r²SCAN each moved the atoms again, without strain. Each method has its own lattice and elastic constants, and its cutoff's middle is 510 eV in HSE06, 570 eV in DD-r²SCAN and 570 eV in r²SCAN. DD-r²SCAN is a dielectric-dependent global hybrid on r²SCAN, whose 18.4% of exact exchange is the inverse of r²SCAN's optical permittivity. G₀W₀ gives only the slope of the host's gap, on r²SCAN's orbitals and lattice and among 6×6×2 k-points, and warned that its gap or screening isn't converged. Each relaxed cell was searched for lower electronic states. A strained one starts from the unstrained structure and magnetic order, so another form may come lower under strain. Dipoles come from the stress less the perfect supercell's, averaged over the defect's own symmetry. Charged formation energies have Kumagai and Oba's correction, with r²SCAN's static permittivity and its slope in the strain. Their dipoles take the band edge's own slope, in place of the program's estimated offset.", "known_error": "Against measurements, and as a share of their mean size, HSE06 missed the volumes of 12 dopants in Si, Ge, GaAs and diamond by 20% on average, the pressure shifts of 16 levels in Si, Ge, GaAs and InP by 19%, and the traceless dipoles of 6 defects in Si and diamond by 26%, with every clear sign right. Most of those levels' shifts are largely the band's own. No other host was checked, and so no oxide or nitride.", "definitions": "Strain and stress are positive in tension. The conventional cell's a lies along x and its b in the plane of x and y, and tensors are listed as xx, yy, zz, yz, xz and xy. The elastic dipole is minus the formation energy's slope in the strain, with the atoms' chemical potentials fixed. The relaxation volume is that energy's slope in the pressure, where 1 Å³ is 6.24 meV/GPa. It's the crystal's change of volume at a fixed number of sites. An atom's listed neighbours are only its nearest, and may leave out bonds that are over about a tenth longer. A charged defect's values depend on where its electrons go, and have the Fermi level tied to the valence band's top unless they name the conduction band. Where a strain splits either edge, dipoles and slopes take its mean, while the series takes the highest valence state and the lowest conduction one. Under biaxial strain the crystal is a film on the named plane with a free face, and under uniaxial stress a bar along the named direction with free sides, both by linear elasticity. Slopes are for the printed orientation under each equivalent plane or direction. The series takes at each sign the one that lowers the energy most, as if the defect could turn. The values hold only for the printed form and its copies under the host's symmetry. Any form on an unlike site or along an unlike bond (basal instead of along c, or the reverse) wasn't strained, though it can lie close in energy and have slopes of the other sign.", "notes": [], "host_crystal": {"space_group": "P6_3mc", "a_b_c_Å": {"HSE06": [3.185, 3.185, 5.178], "DD-r²SCAN": [3.171, 3.171, 5.157], "r²SCAN": [3.184, 3.184, 5.184]}, "volume_per_atom_Å3": {"HSE06": 11.37, "DD-r²SCAN": 11.23, "r²SCAN": 11.38}, "bulk_modulus_GPa": {"HSE06": 199, "DD-r²SCAN": 209, "r²SCAN": 196}, "elastic_constants_in_HSE06_GPa": {"C11": 368, "C12": 134, "C13": 96, "C33": 402, "C44": 101, "C66": 117}, "band_gap_eV": {"HSE06": 3.22, "DD-r²SCAN": 3.81, "r²SCAN": 2.37}, "gap_under_pressure_meV_per_GPa": {"HSE06": 38.6, "DD-r²SCAN": 37.6, "r²SCAN": 35.7, "G₀W₀": 46.2}, "dipole_to_add_per_unit_charge_for_the_conduction_band_in_HSE06_eV": [5.9, 5.9, 11.2, 0.0, 0.0, 0.0]}, "states": [{"charge": 1, "net_spin_μB": 0, "structure_in_HSE06": {"point_group_within_0.1_Å": "m", "in_words": "One B has 4 N at 1.58 to 1.77 Å and 1 Li at 2.10 Å, and lies on a site of Ga, which in the perfect crystal has 4 neighbours at a mean 1.95 Å. One Li lies between the sites, with 1 N at 1.86 Å, 2 N at 2.04 Å, 1 B at 2.10 Å and 5 Ga at 2.25 to 2.54 Å.", "nearest_atoms_Å": ["B 0.78 -0.45 -0.55", "Li -0.78 0.45 0.55", "N 2.08 -1.20 -1.05", "N 0.70 1.16 -1.03", "N -0.65 -1.19 -1.03", "N 0.73 -0.42 1.22", "N -0.86 2.29 1.42", "N -2.41 -0.40 1.42", "Ga -0.86 2.39 -0.58", "Ga -2.50 -0.45 -0.58", "Ga 0.79 1.42 2.09", "Ga -0.84 -1.39 2.09", "Ga -2.50 1.44 2.12"]}, "Bader_charges_and_volumes_in_HSE06": "B +2.13 e and 2.2 Å³; Li +0.85 e and 2.4 Å³; the perfect host's Ga +1.69 e and 9.1 Å³; the perfect host's N -1.69 e and 13.7 Å³", "elastic_dipole_eV": {"HSE06": [-10.1, -9.5, -11.6, -1.1, 1.9, 0.6], "DD-r²SCAN": [-10.0, -9.3, -11.5, -1.1, 1.9, 0.6], "r²SCAN": [-9.0, -8.4, -10.6, -1.1, 1.9, 0.6]}, "relaxation_volume_Å3": {"HSE06": -8.4, "DD-r²SCAN": -7.9, "r²SCAN": -7.6}, "relaxation_volume_with_the_Fermi_level_at_the_conduction_band_Å3": {"HSE06": -2.2, "DD-r²SCAN": -1.9, "r²SCAN": -1.9}, "slopes_of_the_formation_energy": {"meV_per_%_of_biaxial_strain": {"(0 0 1)": {"HSE06": 140, "DD-r²SCAN": 138, "r²SCAN": 124}}, "meV_per_%_of_strain_under_uniaxial_stress": {"[1 0 0], [0 1 0]": {"HSE06": 52, "DD-r²SCAN": 51, "r²SCAN": 46}, "[1 1 0]": {"HSE06": 39, "DD-r²SCAN": 37, "r²SCAN": 33}}}}], "agreement_of_the_methods": "Each of the defect's volumes and slopes has 3 methods. Of the 5 that aren't close to zero, they agree on every sign, and their range is a median 11% of the largest size.", "series_in_HSE06": {"hydrostatic_pressure": {"volume_change_%": [-1.5, 0.0, 1.5], "pressure_GPa": [3.09, 0.0, -2.88], "band_gap_eV": [3.341, 3.225, 3.11], "charge_+1": {"change_in_formation_energy_meV": [-160, 0, 152], "the_same_at_the_conduction_band_meV": [-44, 0, 37], "mean_distance_from_B_to_its_4_nearest_N_Å": [1.667, 1.677, 1.687], "mean_distance_from_Li_to_its_3_nearest_N_Å": [1.971, 1.979, 1.988]}}, "biaxial_strain_on_(0 0 1)": {"strain_%": [-2.0, -1.0, 0.0, 1.0, 2.0], "stress_GPa": [-9.77, -4.71, 0.0, 4.37, 8.4], "volume_change_per_unit_strain": 1.52, "band_gap_eV": [3.321, 3.282, 3.225, 3.094, 2.944], "rise_of_the_valence_top_beyond_its_mean_slope_meV": [15, 4, 0, 62, 137], "charge_+1": {"change_in_formation_energy_meV": [-293, -143, 0, 194, 386], "the_same_at_the_conduction_band_meV": [-197, -86, 0, 63, 105], "mean_distance_from_B_to_its_4_nearest_N_Å": [1.668, 1.671, 1.677, 1.684, 1.693], "mean_distance_from_Li_to_its_3_nearest_N_Å": [1.941, 1.959, 1.979, 2.001, 2.024]}}, "uniaxial_stress_along_[1 0 0]_unless_another_is_named": {"strain_%": [-1.0, 0.0, 1.0], "stress_GPa": [-3.15, 0.0, 3.02], "volume_change_per_unit_strain": 0.52, "band_gap_eV": [3.206, 3.225, 3.166], "rise_of_the_valence_top_beyond_its_mean_slope_meV": [39, 0, 36], "charge_+1": {"direction": ["[1 0 0]", null, "[1 1 0]"], "change_in_formation_energy_meV": [-14, 0, 73], "the_same_at_the_conduction_band_meV": [-33, 0, 14], "mean_distance_from_B_to_its_4_nearest_N_Å": [1.675, 1.677, 1.68], "mean_distance_from_Li_to_its_3_nearest_N_Å": [1.972, 1.979, 1.987]}}}, "run_times": ["HSE06 relaxation and search for lower states of the perfect supercell, in the DFT code (156 atoms): 30 s on one H200.", "HSE06 relaxation and search for lower states, in the DFT code (157 atoms): 42 s on one H100.", "HSE06 relaxations and searches for lower states under strain of the perfect supercell, in the DFT code, 3 runs (156 atoms): 46 to 88 s each on one H200.", "HSE06 relaxations and searches for lower states under strain of the perfect supercell, in the DFT code (156 atoms): 52 s on one H100.", "HSE06 relaxations and searches for lower states under strain, in the DFT code (157 atoms): 245 s on one H100.", "DD-r²SCAN relaxation and search for lower states of the perfect supercell, in the DFT code (156 atoms): 40 s on one H200.", "DD-r²SCAN relaxation and search for lower states, in the DFT code (157 atoms): 38 s on one H100.", "r²SCAN relaxation and search for lower states of the perfect supercell, in the DFT code (156 atoms): 181 s on 8 vCPUs (AMD EPYC).", "r²SCAN relaxation and search for lower states, in the DFT code (157 atoms): 189 s on 8 vCPUs (AMD EPYC)."]}